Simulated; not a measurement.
{"material": "Pmmn RuB₂(110) on P2₁/c NdS₂(100)", "family": "metals on semiconductors and insulators", "design": {"substrate": "NdS2", "film": "RuB2", "fit": 1}, "method": "One abrupt interface between two stoichiometric slabs in vacuum, at 0 K, with the film strained to the substrate. Indices are on the axes of each space group's standard setting. Each crystal was relaxed beforehand in r²SCAN+rVV10 in VASP. The learned potential PET-MAD ranked its faces and endings, and with D3 chose the arrangement, and but for magnetic metals and some other magnets set the film's thinning and inner displacements and each slab's far face, which DFT holds as they are. r²SCAN+rVV10 in our DFT code (PAW, 480 eV, dipole correction) relaxed up to 6 Å on each side of the interface, and the same atoms of each slab alone, for up to three pairs of endings. The values are those of the pair with the highest work of separation less the cost of its two cuts, which is the potential's less what the bare slabs gain in DFT. Band edges are those of the unstrained bulk crystals in HSE06, plus any spin–orbit shift from r²SCAN in VASP, lined up by the atoms' potentials in each slab's middle, and followed to the interface along any field there.", "check_against_measurements": {"summary": "The barriers were compared with published measurements on 249 pairs, whatever face was measured and with a pair's two barriers related by its measured gap, and were 0.45 eV off for electrons and 0.53 for holes (root mean square), with the largest misses on wide gaps. Their differences between two substrates under one metal beat predicting none, though for electrons only narrowly without the gaps of over 5 eV, but those between two metals on one substrate didn't: they were 0.44 eV off against 0.38, though 70% of those measured at 0.2 eV or more had the right sign. The works were compared with those of 62 pairs, mostly from liquid drops on ceramics or glass and then raised by 28% (the median by which the solid metals' calculated surface energies exceed their liquids' measured surface tensions), and were 0.76 J/m² too high on average, most of all on nitrides, SiC and diamond, and their differences were worse than predicting none (1.04 against 0.54 J/m²). The dipole is unchecked. Where two metals' barriers were calculated to differ by 0.65 eV or more, the measured difference was typically a third of that, so a ranking of metals is the calculation's, and may not hold in real contacts. The 25 electron barriers that were calculated at 0.6 eV or less, with 1.5 eV or more for holes, were 0.5 eV too low on average. About a fifth of the library was added after this comparison: most of its magnets, ordered alloys and semimetals, every crystal of over 24 atoms, and those with Pr, Nd or a noble gas. Eleven electron barriers with those metals, seven of them Cr's, were then 0.77 eV off, or 0.43 without Cr on BN, which was 2.2 eV too low. Three more were stopped unfinished.", "properties": {"electron barrier": {"bar": "missed, with an error in a change of substrate of 0.63 eV, against a bar of 0.40 and 1.31 for predicting no change", "least_change_taken_as_resolved": "0.65 eV"}, "hole barrier": {"bar": "missed, with an error in a change of substrate of 0.80 eV, against a bar of 0.40 and 1.71 for predicting no change", "least_change_taken_as_resolved": "0.8 eV"}}, "failed": {"a barrier's change between two metals on one substrate": "an error of 0.44 eV, against a bar of 0.40 and 0.38 for predicting no change", "work of separation": "an error in a change of 1.04 J/m², against a bar of 0.45 and 0.54 for predicting no change"}}, "known_limit": "Against measurements of liquid metals on crystals with a gap, this method's works of separation did worse than predicting no change. They are those of ideal, clean faces, and can be many times the measured ones, above all on diamond, SiC and nitrides.", "warnings": ["The 4f electrons of Nd are held in the core, as for a trivalent atom, by pslibrary's PAW files with an added f projector that was set by agreement with VASP.", "In real NdS₂, 4f levels can lie inside this gap, which may then be narrower, and neither code has them.", "Nothing tests how far the two crystals would react in time, or whether this interface could be grown. Other faces, endings or oxygen contents can give very different values."], "caution": "Some of these results are doubtful; see the notes after them.", "substrate": {"formula": "NdS2", "space_group": "P2_1/c", "lattice_lengths_A": [8.099, 4.035, 8.038], "face": "(100)", "cells_in_the_ending": 1, "outer_planes_before_relaxing": "S₂, Nd₂ at 0.7 Å, S₄ at 3.0 Å", "on_the_relaxed_bare_face": "each element's outermost atom lies at a depth of 0.0 Å for S and 0.8 Å for Nd", "hse06_gap_eV": 1.02, "r2scan_rvv10_gap_without_spin_orbit_coupling_eV": 0.57, "spin_orbit_coupling_included": true, "bare_ionisation_energy_eV": 6.01, "bare_electron_affinity_eV": 4.99}, "film": {"formula": "RuB2", "space_group": "Pmmn", "lattice_lengths_A": [2.861, 4.645, 4.038], "face": "(110)", "cells_in_the_ending": 1, "outer_planes_before_relaxing": "B₂, Ru₂ at 0.5 Å, B₂ at 1.0 Å, B₂ at 2.4 Å", "on_the_relaxed_bare_face": "each element's outermost atom lies at a depth of 0.0 Å for B and 0.4 Å for Ru", "note": "The lattice lengths are the unstrained crystal's, and the bare levels the strained film's.", "bare_work_function_eV": 5.46}, "fit": "3 cells of RuB₂(110) on 2 of NdS₂(100), with [001] along [010], in 64.9 Å² and 162 atoms; the film is strained by −0.1% and −1.8% in the plane and +0.8% along its normal", "values": {"electron_barrier_eV": -0.27, "hole_barrier_eV": 1.29, "work_of_separation_J_per_m2": 1.3, "shortest_distance_across_A": 1.91, "interface_dipole_eV": 0.75}, "standard_errors": {"electron_barrier_eV": 0.27, "hole_barrier_eV": 0.27, "interface_dipole_eV": 0.27}, "definitions": {"electron_barrier_eV": "The substrate's conduction edge less the Fermi level.", "hole_barrier_eV": "The Fermi level less the substrate's valence edge.", "work_of_separation_J_per_m2": "The energy to part the interface into two relaxed slabs, with the film still strained.", "shortest_distance_across_A": "The shortest distance between an atom of the substrate and one of the film.", "interface_dipole_eV": "How far joining raises the film's levels against the substrate's, from where a common vacuum level puts them.", "standard_errors": "Rough allowances for tied endings, a field in a slab, charge in r²SCAN's bands or a semimetal's gap on the k-mesh. They aren't statistical, and leave out the method's own error."}, "search": ["the learned potential PET-MAD, with D3's dispersion, relaxed 32 placings, and has a work of separation of 1.34 J/m² for this one", "NdS₂ ends, before relaxing and in one cell of its face, in S₂, Nd₂ at 0.7 Å, S₄ at 3.0 Å", "RuB₂ ends, before relaxing and in one cell of its face, in B₂, Ru₂ at 0.5 Å, B₂ at 1.0 Å, B₂ at 2.4 Å", "the potential has no spin, and was given La in place of Nd"], "other_endings": [], "bonding": "shortest distance across 1.91 Å (B–S, the film's atom first); contacts within 1.17 times their covalent radii and 0.7 Å of both atoms' shortest: B–S 6.2 per nm² at 1.91–2.09 Å, Ru–S 3.1 per nm² at 2.48–2.50 Å, B–Nd 3.1 per nm² at 2.94–3.07 Å, Ru–Nd 6.2 per nm² at 3.06–3.88 Å", "structure": {"cell_A": [[4.035, 0.0, 0.0], [0.0, 16.076, 0.0], [0.0, 0.0, 48.0]], "symbols": "S S Nd Nd S S S S Nd Nd S S S S Nd Nd S S S S Nd Nd S S S S Nd Nd S S S S Nd Nd S S S S Nd Nd S S S S Nd Nd S S S S Nd Nd S S S S Nd Nd S S S S Nd Nd S S S S Nd Nd S S B B Ru Ru B B B B Ru Ru B B B B Ru Ru B B B B Ru Ru B B B B Ru Ru B B B B Ru Ru B B B B Ru Ru B B B B Ru Ru B B B B Ru Ru B B B B Ru Ru B B B B Ru Ru B B B B Ru Ru B B B B Ru Ru B B B B Ru Ru B B B B Ru Ru B B", "substrate_atoms": 72, "positions_from_the_learned_potential_A": [[1.08, 1.01, 6.55], [0.94, 5.04, 6.55], [3.2, 2.97, 7.39], [2.85, 6.99, 7.39], [1.4, 3.16, 9.63], [0.62, 7.18, 9.63], [2.64, 4.87, 9.67], [3.41, 0.85, 9.67], [0.85, 5.05, 11.94], [1.17, 1.04, 11.94], [2.98, 7.02, 12.68], [3.07, 3.01, 12.68], [1.05, 1.0, 14.83], [0.96, 5.02, 14.83], [3.18, 2.97, 15.57], [2.87, 6.99, 15.57], [1.39, 3.15, 17.78], [0.63, 7.17, 17.78], [2.64, 4.88, 17.82], [3.41, 0.86, 17.82], [0.85, 5.06, 20.04], [1.17, 1.04, 20.04], [2.98, 7.03, 20.78], [3.07, 3.01, 20.78], [1.05, 1.01, 22.93], [0.96, 5.02, 22.93], [3.18, 2.98, 23.67], [2.87, 6.99, 23.67], [1.45, 3.2, 25.98], [0.63, 7.18, 25.88], [2.74, 4.91, 25.97], [3.36, 0.89, 26.02], [0.99, 5.2, 28.13], [1.16, 1.19, 28.16], [3.08, 7.16, 28.86], [3.21, 3.19, 29.05], [1.08, 9.05, 6.55], [0.94, 13.07, 6.55], [3.2, 11.01, 7.39], [2.85, 15.03, 7.39], [1.4, 11.2, 9.63], [0.62, 15.22, 9.63], [2.64, 12.91, 9.67], [3.41, 8.89, 9.67], [0.85, 13.09, 11.94], [1.17, 9.07, 11.94], [2.98, 15.06, 12.68], [3.07, 11.04, 12.68], [1.05, 9.04, 14.83], [0.96, 13.06, 14.83], [3.18, 11.01, 15.57], [2.87, 15.03, 15.57], [1.39, 11.19, 17.78], [0.63, 15.21, 17.78], [2.64, 12.91, 17.82], [3.41, 8.9, 17.82], [0.85, 13.09, 20.04], [1.17, 9.08, 20.04], [2.98, 15.06, 20.78], [3.07, 11.05, 20.78], [1.05, 9.04, 22.93], [0.96, 13.06, 22.93], [3.18, 11.01, 23.67], [2.87, 15.03, 23.67], [1.39, 11.22, 26.05], [0.57, 15.23, 26.06], [2.63, 12.95, 26.16], [3.39, 8.91, 25.9], [0.76, 13.12, 28.34], [1.14, 9.03, 28.06], [2.94, 15.28, 29.09], [3.08, 10.73, 29.12], [3.06, 6.82, 41.45], [1.91, 4.14, 41.45], [1.08, 7.65, 41.03], [3.9, 4.97, 41.03], [1.92, 5.72, 40.73], [3.06, 3.04, 40.74], [3.04, 5.35, 39.13], [1.94, 8.03, 39.13], [1.08, 6.11, 38.6], [3.89, 3.43, 38.6], [1.94, 4.19, 38.15], [3.04, 6.87, 38.15], [3.04, 3.86, 36.68], [1.93, 6.54, 36.68], [1.08, 4.63, 36.19], [3.89, 7.31, 36.19], [1.93, 8.07, 35.71], [3.04, 5.39, 35.71], [3.03, 7.76, 34.21], [1.93, 5.06, 34.24], [1.07, 3.15, 33.8], [3.88, 5.81, 33.73], [1.92, 6.59, 33.26], [3.01, 3.9, 33.26], [3.0, 6.27, 31.73], [1.86, 3.52, 31.76], [1.0, 6.99, 31.4], [3.8, 4.35, 31.29], [1.8, 5.13, 31.07], [3.0, 7.73, 30.71], [3.06, 1.46, 41.45], [1.91, 14.86, 41.45], [1.08, 2.29, 41.03], [3.9, 15.69, 41.03], [1.92, 0.36, 40.73], [3.06, 13.76, 40.74], [3.04, 16.07, 39.13], [1.94, 2.67, 39.13], [1.08, 0.75, 38.6], [3.89, 14.14, 38.6], [1.94, 14.91, 38.15], [3.04, 1.51, 38.15], [3.04, 14.58, 36.68], [1.93, 1.18, 36.68], [1.08, 15.34, 36.19], [3.89, 1.95, 36.19], [1.93, 2.71, 35.71], [3.04, 0.04, 35.71], [3.03, 2.38, 34.23], [1.94, 15.79, 34.24], [1.08, 13.9, 33.79], [3.9, 0.46, 33.75], [1.94, 1.22, 33.26], [3.04, 14.63, 33.27], [3.02, 0.89, 31.71], [1.92, 14.31, 31.77], [1.04, 1.59, 31.4], [3.91, 15.01, 31.28], [1.93, 15.81, 30.77], [2.95, 2.42, 30.81], [3.06, 12.18, 41.45], [1.91, 9.5, 41.45], [1.08, 13.01, 41.03], [3.9, 10.33, 41.03], [1.92, 11.08, 40.73], [3.06, 8.4, 40.74], [3.04, 10.71, 39.13], [1.94, 13.39, 39.13], [1.08, 11.46, 38.6], [3.89, 8.78, 38.6], [1.94, 9.55, 38.15], [3.04, 12.23, 38.15], [3.04, 9.22, 36.68], [1.93, 11.9, 36.68], [1.08, 9.99, 36.19], [3.89, 12.66, 36.19], [1.93, 13.43, 35.71], [3.04, 10.75, 35.71], [3.04, 13.11, 34.25], [1.95, 10.4, 34.24], [1.08, 8.54, 33.71], [3.9, 11.17, 33.78], [1.94, 11.95, 33.32], [3.04, 9.26, 33.18], [3.02, 11.6, 31.84], [1.94, 8.93, 31.6], [1.06, 12.41, 31.45], [3.92, 9.75, 31.22], [1.93, 10.59, 30.75], [3.04, 13.13, 31.06]], "relaxed_positions_A": [[1.08, 1.01, 6.55], [0.94, 5.04, 6.55], [3.2, 2.97, 7.39], [2.85, 6.99, 7.39], [1.4, 3.16, 9.63], [0.62, 7.18, 9.63], [2.64, 4.87, 9.67], [3.41, 0.85, 9.67], [0.85, 5.05, 11.94], [1.17, 1.04, 11.94], [2.98, 7.02, 12.68], [3.07, 3.01, 12.68], [1.05, 1.0, 14.83], [0.96, 5.02, 14.83], [3.18, 2.97, 15.57], [2.87, 6.99, 15.57], [1.39, 3.15, 17.78], [0.63, 7.17, 17.78], [2.64, 4.88, 17.82], [3.41, 0.86, 17.82], [0.85, 5.06, 20.04], [1.17, 1.04, 20.04], [2.98, 7.03, 20.78], [3.07, 3.01, 20.78], [1.05, 1.01, 22.93], [0.96, 5.02, 22.93], [3.18, 2.98, 23.67], [2.87, 6.99, 23.67], [1.39, 3.2, 25.88], [0.63, 7.15, 25.84], [2.67, 4.91, 25.93], [3.37, 0.86, 25.9], [0.94, 5.14, 28.15], [1.16, 1.14, 28.06], [3.11, 7.18, 28.76], [3.13, 3.02, 28.74], [1.08, 9.05, 6.55], [0.94, 13.07, 6.55], [3.2, 11.01, 7.39], [2.85, 15.03, 7.39], [1.4, 11.2, 9.63], [0.62, 15.22, 9.63], [2.64, 12.91, 9.67], [3.41, 8.89, 9.67], [0.85, 13.09, 11.94], [1.17, 9.07, 11.94], [2.98, 15.06, 12.68], [3.07, 11.04, 12.68], [1.05, 9.04, 14.83], [0.96, 13.06, 14.83], [3.18, 11.01, 15.57], [2.87, 15.03, 15.57], [1.39, 11.19, 17.78], [0.63, 15.21, 17.78], [2.64, 12.91, 17.82], [3.41, 8.9, 17.82], [0.85, 13.09, 20.04], [1.17, 9.08, 20.04], [2.98, 15.06, 20.78], [3.07, 11.05, 20.78], [1.05, 9.04, 22.93], [0.96, 13.06, 22.93], [3.18, 11.01, 23.67], [2.87, 15.03, 23.67], [1.39, 11.2, 25.97], [0.59, 15.2, 25.95], [2.64, 12.93, 26.09], [3.39, 8.89, 25.85], [0.8, 13.1, 28.38], [1.15, 9.02, 27.99], [3.01, 15.3, 28.95], [3.12, 10.74, 28.97], [3.14, 6.94, 41.37], [1.99, 4.26, 41.37], [1.16, 7.77, 40.96], [3.98, 5.09, 40.95], [2.0, 5.84, 40.65], [3.14, 3.16, 40.66], [3.12, 5.46, 39.05], [2.01, 8.14, 39.05], [1.16, 6.22, 38.53], [3.97, 3.54, 38.52], [2.02, 4.31, 38.08], [3.11, 6.99, 38.08], [3.11, 3.98, 36.6], [2.01, 6.66, 36.6], [1.16, 4.74, 36.12], [3.97, 7.42, 36.11], [2.01, 8.19, 35.63], [3.11, 5.51, 35.63], [3.11, 7.86, 34.12], [2.01, 5.16, 34.16], [1.15, 3.24, 33.7], [3.97, 5.95, 33.71], [2.0, 6.69, 33.18], [3.11, 3.99, 33.2], [3.12, 6.33, 31.68], [2.03, 3.58, 31.64], [1.11, 7.01, 31.31], [4.01, 4.42, 31.36], [1.98, 5.17, 30.91], [3.1, 7.77, 30.62], [3.14, 1.58, 41.37], [1.99, 14.97, 41.37], [1.16, 2.41, 40.96], [3.98, 15.8, 40.95], [2.0, 0.48, 40.65], [3.14, 13.88, 40.66], [3.12, 16.18, 39.05], [2.01, 2.78, 39.05], [1.16, 0.86, 38.53], [3.97, 14.26, 38.52], [2.02, 15.03, 38.08], [3.11, 1.63, 38.08], [3.11, 14.69, 36.6], [2.01, 1.3, 36.6], [1.16, 15.46, 36.12], [3.97, 2.06, 36.11], [2.01, 2.83, 35.63], [3.11, 0.15, 35.63], [3.11, 2.48, 34.15], [2.03, 15.9, 34.15], [1.16, 14.0, 33.7], [3.99, 0.57, 33.66], [2.03, 1.33, 33.13], [3.12, 14.73, 33.17], [3.13, 1.01, 31.56], [2.0, 14.39, 31.66], [1.14, 1.67, 31.27], [3.99, 15.09, 31.21], [2.01, 15.9, 30.68], [3.1, 2.56, 30.59], [3.14, 12.29, 41.37], [1.99, 9.61, 41.37], [1.16, 13.12, 40.96], [3.98, 10.44, 40.95], [2.0, 11.2, 40.65], [3.14, 8.52, 40.66], [3.12, 10.82, 39.05], [2.01, 13.5, 39.05], [1.16, 11.58, 38.53], [3.97, 8.9, 38.52], [2.02, 9.67, 38.08], [3.11, 12.35, 38.08], [3.11, 9.33, 36.6], [2.01, 12.02, 36.6], [1.16, 10.1, 36.12], [3.97, 12.78, 36.11], [2.01, 13.55, 35.63], [3.11, 10.87, 35.63], [3.12, 13.22, 34.16], [2.03, 10.5, 34.15], [1.16, 8.64, 33.61], [3.99, 11.27, 33.69], [2.02, 12.05, 33.23], [3.12, 9.36, 33.08], [3.1, 11.67, 31.73], [2.02, 8.98, 31.44], [1.12, 12.46, 31.35], [3.99, 9.81, 31.11], [2.0, 10.63, 30.67], [3.1, 13.19, 30.91]], "largest_force_eV_per_A": 0.035}, "notes_on_the_results": {"warnings": ["The Fermi level has reached r²SCAN's own conduction band, whose carriers hold it back, so the barriers are less sure. The edges are read just behind the relaxed atoms.", "A negative barrier's size isn't reliable, since the edges were corrected after the charge had settled, and the k-mesh misses the band's extremum. It means that there is little or no barrier, and that the other is about the gap."]}, "run_times": ["structure search with the learned potential PET-MAD and D3 (162 atoms): 300 s on 16 vCPUs (AMD EPYC).", "r²SCAN+rVV10 potentials and edges of a bulk crystal in our DFT code (12 atoms): 9 s on 16 vCPUs (AMD EPYC).", "HSE06 band edges of a bulk crystal in our DFT code (12 atoms): 29 s on 16 vCPUs (AMD EPYC).", "r²SCAN+rVV10 relaxation of a slab in our DFT code, 3 runs (72 to 162 atoms): 138 to 1,054 s each on 16 vCPUs (AMD EPYC).", "r²SCAN+rVV10 single point of a slab in our DFT code, 3 runs (72 to 162 atoms): 71 to 195 s each on 16 vCPUs (AMD EPYC)."]}